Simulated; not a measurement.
{"material": "amorphous Sb₂₃Si₆Se₇₁", "family": "chalcogenide glasses", "design": {"Ge": 0, "As": 0, "Sb": 23, "Si": 6, "Ga": 0, "chalcogens": {"Se": 100}}, "nominal_atomic_percent": {"Sb": 23, "Si": 6, "Se": 71.0}, "method": "One small cell of this glass. Two learned potentials were used, both NEPs fitted to r²SCAN-D3. The second is the first, fitted further with 1,739 structures of Sb with S, Se or Te. The second quenched this cell from the melt, at the density of its own larger glasses. The first's quench, which is also among the runs, only gave the glass's own record its density. r²SCAN-D3 in the DFT code relaxed the atoms without spin, with the volume held, and HSE06 was run on the result. A gap lies between a cell's highest filled and lowest empty levels at Γ. The gap without tail states leaves about four orbitals per hundred atoms out of each band. The formation energy is from the elements' crystals, with no correction. The quench is many orders of magnitude faster than any real melt's, and the glass has no hydrogen or pores, so a deposited film may be denser or lighter. This composition may crystallise or unmix when it is really melted. The potentials' structures are approximate, which can leave the gaps a little too narrow, and the second's haven't been compared with measurements. No glass with Sb and without Ge was compared with measurements.", "check_against_measurements": "None of these values has been checked against measurements.", "atoms_in_the_cell": {"Sb": 18, "Se": 56, "Si": 5}, "shows_crystalline_order": false, "formation_energy_ev_per_atom": -0.157, "r2scan_gap_ev": null, "r2scan_gap_without_tail_states_ev": 1.577, "hse06_gap_ev": null, "hse06_gap_without_tail_states_ev": 2.08, "relaxation": {"converged": true, "largest_force_left_ev_per_angstrom": 0.06}, "structure_from_the_learned_potential": {"cubic_cell_side_angstrom": 13.465, "positions_angstrom": {"Sb": [[10.096, 0.353, 6.641], [10.677, 3.264, 1.831], [0.784, 4.455, 1.728], [10.97, 3.939, 9.961], [5.5, 4.921, 8.767], [9.07, 5.856, 12.847], [3.335, 12.233, 7.54], [11.3, 10.396, 0.773], [2.496, 6.898, 4.601], [9.882, 11.761, 10.486], [5.739, 9.045, 7.753], [5.744, 5.136, 4.814], [4.376, 5.596, 0.607], [6.267, 9.023, 0.099], [11.803, 7.146, 3.557], [12.048, 1.12, 12.415], [1.713, 1.316, 10.021], [7.321, 1.85, 9.008]], "Se": [[6.791, 12.564, 6.127], [7.56, 5.489, 2.955], [3.476, 2.867, 11.28], [12.992, 3.408, 11.502], [2.807, 0.948, 6.206], [9.531, 2.763, 13.05], [10.033, 6.449, 5.387], [0.528, 8.178, 1.142], [11.687, 9.887, 10.288], [5.656, 1.271, 3.687], [5.177, 2.567, 7.699], [1.473, 13.24, 4.641], [5.701, 3.32, 0.568], [12.764, 12.224, 2.052], [4.375, 11.173, 3.776], [3.334, 0.4, 1.216], [9.844, 12.203, 13.043], [5.77, 6.831, 12.233], [6.822, 12.291, 1.202], [2.689, 5.289, 6.682], [4.995, 7.574, 4.41], [11.961, 11.204, 5.619], [9.751, 10.447, 2.899], [6.617, 10.591, 11.477], [6.794, 11.427, 8.208], [6.024, 12.612, 12.456], [9.183, 8.539, 6.031], [8.97, 2.657, 7.162], [3.63, 10.001, 13.406], [1.953, 8.839, 6.261], [0.985, 13.457, 12.098], [3.846, 9.516, 9.518], [3.836, 13.256, 9.866], [2.856, 7.406, 9.716], [11.257, 0.437, 9.938], [11.108, 5.805, 1.228], [6.585, 10.83, 4.537], [2.84, 8.548, 1.561], [13.321, 2.089, 1.671], [9.492, 8.507, 8.378], [7.335, 4.009, 10.427], [7.172, 5.664, 6.893], [0.43, 7.974, 12.273], [2.935, 3.671, 3.176], [8.547, 3.452, 3.469], [2.532, 4.718, 12.362], [13.005, 6.858, 8.26], [0.079, 10.244, 11.706], [12.663, 4.542, 7.999], [10.701, 6.323, 10.905], [7.429, 8.017, 9.49], [13.201, 5.051, 4.104], [12.488, 1.394, 6.755], [0.816, 11.856, 8.126], [9.985, 0.528, 4.005], [8.926, 8.402, 0.064]], "Si": [[13.415, 12.854, 6.277], [5.019, 12.925, 2.442], [1.774, 7.109, 7.712], [11.152, 12.063, 3.654], [4.353, 2.28, 2.069]]}}, "structure_relaxed_by_dft": {"cubic_cell_side_angstrom": 13.465, "positions_angstrom": {"Sb": [[10.036, 0.391, 6.64], [10.68, 3.182, 2.228], [0.792, 4.338, 1.521], [11.016, 4.155, 9.841], [5.392, 4.862, 8.841], [9.152, 5.977, 12.834], [3.179, 12.309, 7.642], [11.495, 10.276, 0.82], [2.492, 7.051, 4.454], [9.952, 11.928, 10.853], [5.879, 9.138, 7.837], [5.684, 5.117, 4.874], [4.597, 5.335, 0.657], [6.305, 8.836, 0.276], [11.866, 6.83, 3.745], [12.151, 1.494, 12.448], [1.594, 1.577, 9.943], [7.331, 1.835, 8.691]], "Se": [[6.459, 12.782, 6.566], [7.334, 5.518, 2.866], [3.496, 3.033, 11.095], [13.086, 3.655, 11.391], [2.621, 0.98, 6.236], [9.858, 2.54, 13.285], [9.945, 6.173, 5.297], [0.505, 8.146, 1.16], [11.762, 10.117, 10.343], [5.496, 1.286, 3.805], [5.128, 2.645, 7.519], [1.522, 12.929, 4.768], [5.62, 2.975, 0.415], [12.887, 11.946, 2.354], [4.788, 11.033, 3.77], [3.286, 0.183, 1.32], [10.439, 12.489, 13.32], [5.892, 6.691, 12.271], [6.961, 12.788, 1.128], [2.642, 5.405, 6.554], [5.013, 7.529, 4.177], [11.818, 11.072, 5.85], [9.862, 10.099, 2.862], [6.887, 10.499, 11.814], [6.713, 11.507, 8.58], [5.797, 12.435, 12.553], [9.11, 8.354, 5.784], [8.99, 2.739, 6.897], [3.598, 10.127, 0.336], [2.021, 9.007, 6.144], [0.814, 0.047, 11.878], [3.941, 9.463, 9.578], [3.668, 13.392, 9.948], [2.656, 7.489, 9.648], [10.873, 0.761, 10.135], [11.098, 5.671, 1.349], [6.909, 11.369, 4.739], [2.856, 8.295, 1.581], [13.452, 1.906, 1.388], [9.509, 8.779, 8.025], [7.338, 3.87, 10.287], [6.979, 5.86, 6.97], [0.458, 7.983, 12.307], [2.834, 3.608, 3.069], [8.219, 3.352, 3.122], [2.565, 4.771, 12.415], [12.888, 7.04, 7.595], [0.27, 10.268, 11.662], [12.555, 4.719, 7.779], [10.686, 6.525, 10.816], [7.693, 8.09, 9.406], [13.116, 4.626, 4.053], [12.443, 1.331, 6.614], [0.689, 11.884, 8.316], [9.831, 0.202, 3.996], [9.042, 8.472, 13.282]], "Si": [[13.353, 12.713, 6.366], [5.107, 12.923, 2.484], [1.732, 7.252, 7.559], [11.117, 11.773, 3.775], [4.264, 2.135, 2.048]]}}, "notes_on_the_results": {"why_null": "Values of r2scan_gap_ev and hse06_gap_ev that aren't known to be sound are left out."}, "run_times": ["the first learned potential's quench at 0.5 K/ps in LAMMPS, 4 melts to a run, 4 runs (400 atoms): 6,261 to 7,313 s each on 4 vCPUs (AMD EPYC).", "the second learned potential's quench at 0.5 K/ps in LAMMPS, 16 melts to a run: 4,612 s on 16 vCPUs (Intel Xeon).", "the second learned potential's quench of small cells in LAMMPS, 6 cells to a run: 125 s on 8 vCPUs (AMD EPYC).", "r²SCAN-D3 relaxation of the atoms in the DFT code, 6 cells to a run: 480 s on 16 vCPUs (Intel Xeon).", "HSE06 single point, 6 cells to a run: 160 s on 16 vCPUs (Intel Xeon).", "r²SCAN-D3 single point, 6 cells to a run: 150 s on 16 vCPUs (Intel Xeon)."]}